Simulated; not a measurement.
{"formula": "Ta11Ru", "space_group": "Immm", "property": "Bader charges", "method": {"name": "r²SCAN, with Bader's analysis of the density", "program": "our DFT code", "known_error": "In our tests on over 100 crystals, our DFT code's and VASP's mean charges of an element differed by 0.01 e in the median, and by about 0.3 e at most, in perchlorates, where our DFT code's match a calculation with all the electrons."}, "notes": ["Sites are numbered by element in the order of the structure's list, and are given only where an element's atoms differ by 0.05 e or more.", "A Bader charge is not an oxidation state: in a salt it's usually smaller, and in an alloy it also counts how the atoms share the space.", "Our own script averages the atoms' charges, and gives any maximum of the density on a bond between two like atoms of a non-metal or metalloid to those atoms.", "Electrons between the atoms, as in an electride, count as an atom's unless the density has a maximum there.", "The values leave out spin–orbit coupling."], "structure": {"cell": {"a": 4.637, "b": 6.578, "c": 13.833}, "sites": [["Ta", "2a", 0, 0, 0], ["Ta", "4h", 0, 0.2419, 0.5], ["Ta", "4i", 0, 0, 0.3296], ["Ta", "4j", 0.5, 0, 0.1642], ["Ta", "8l", 0, 0.254, 0.1635], ["Ru", "2d", 0.5, 0, 0.5]], "relaxed_in": "r²SCAN", "starting_structure": "a guess, made by putting other elements into another crystal's structure, and relaxing or resizing it with learned potentials"}, "values": {"mean_charges_e": {"Ta": 0.13, "Ru": -1.42}, "charges_of_unlike_sites_e": {"Ta1": 0.01, "Ta2": 0.3, "Ta3": -0.04, "Ta4": 0.1, "Ta5": 0.17}, "mean_basin_volumes_Å3": {"Ta": 17.4, "Ru": 20.1}}, "ground_state": {"method": "r²SCAN", "program": "our DFT code", "energy_above_hull_meV_per_atom": 17, "magnetic_order": "none"}, "run_times": {"this_property": ["Our DFT code, r²SCAN single point with Bader charges (12 atoms, 432 k-points): 23 s on 16 vCPUs (AMD EPYC)."]}}